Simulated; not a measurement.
{"subject": "Diffusion of Sc along the coincidence interface of Rh(111) with Al-terminated α-Al2O3(0001)", "series": ["Solutes and the host's own atoms diffusing along the coincidence interface of Rh(111) with Al-terminated α-Al2O3(0001), in which the moving element changes", "Diffusion of Sc along interfaces of Rh (fcc), in which the liner or cap changes"], "method": "Plane-wave PAW r²SCAN, at a cutoff of 540 eV, with no spin–orbit coupling, zero-point energy, tunnelling or entropy. The periodic cell has 164 sites and one defect, 9.3 Å from its images. Its size is fixed, as are the atoms at its second interface, 15.2 Å away through the Rh and 9.7 Å on the other side. The perfect crystal's cell has 108 sites, and meshes that are about as dense. A learned potential proposed the defect's forms and the hops between them, some of several atoms at once, from 4.5 Å into the Rh, where heights are negative, to 1.0 Å beyond the interface. The guest wasn't tried on the sites of the Al2O3 or inside that, where it may lie lower. An optimiser of ours then relaxed on r²SCAN's forces the forms that might be lowest, and the forms and saddles of the lowest routes, aiming at 0.03 eV/Å, on 6 k-points and with a Gaussian smearing of 0.25 eV. Those runs had no spin. It passed by those of the host's hops that the potential, corrected by the case's DFT results, put about 0.3 eV or more under their route's top. Hops in which atoms pass from site to site in a ring round the cell were left out. Each relaxed hop was traced from end to end, in steps that move no atom by more than about 1 Å, so a short one may have no points but its ends and its top. No frequencies were calculated. Each energy is a single point on 33 k-points, with a search for lower electronic states, extrapolated from a smearing of 0.15 eV. There the program solves a few k-points and interpolates to the rest, and the search's trials take a coarser mesh. The other methods are such single points on r²SCAN's deciding structures, on 33 k-points, scaled to their own volume of Rh: PBEsol (510 eV, lengths × 0.9943) and RPBE (510 eV, lengths × 1.0142). Lengths, charges and moments are r²SCAN's. A route is a chain of hops that carries Sc on without end, at least partly along the named direction, and its migration barrier is its highest point over that defect's lowest form. A guest and its vacancy or extra atom travel together, within about half the cell's width, so routes on which they part are left out. Each activation energy counts from the lowest state in its own cell, so where the interface binds the mover it can have a higher one than the crystal and still carry more. An activation energy adds the cost of forming that defect from the lowest state of Sc in the same cell, with the host's atoms taken from or given to the perfect crystal.", "known_errors": "In random cases without a gap, a second search, twice as hard and on another potential, changed the easiest direction's value by 0.03 eV on average (2% of the mean value), and by over 0.1 eV in 4 of 32, and the other direction's by 0.02 eV on average (1% of the mean value), and by over 0.1 eV in 3 of 32. In tests, mostly of metals' grain boundaries, a new search in a cell of about twice the area changed the easiest direction's value by 0.15 eV on average (8% of the mean value), and by over 0.1 eV in 7 of 12, and the other direction's by 0.13 eV on average (6% of the mean value), and by over 0.1 eV in 3 of 11. One ordered boundary or interface at 0 K isn't a real one, which is more disordered and has many routes.", "lab_check": "This sort missed its lab check, of activation energies along wires' interfaces. Differences between liners or caps were off by 0.39 eV, or 128% of their measured size. Real liners and caps are often amorphous, and ours are crystals.", "clean_interface": {"method": "r²SCAN", "surface_cells_of_wire_and_partner": [3, 1], "angle_between_their_shortest_lattice_vectors_deg": 30.0, "wire_strain_percent": 0, "partner_principal_strains_percent": [-2.2, -2.2], "wire_thickness_A": 15.2, "partner_thickness_A": 9.7, "wire_atoms_in_a_full_layer": 12, "wire_atoms_added_at_the_interface": 0, "wires_outer_layers": [{"atoms": 12, "spacing_from_the_partners_first_layer_A": 1.94}], "pairs_across_the_interface": {"Rh-Al": {"shortest_A": 2.54, "within_3.16_A": {"pairs_per_nm2": 16.0, "mean_A": 2.54}}, "Rh-O": {"shortest_A": 2.33, "within_2.5_A": {"pairs_per_nm2": 16.0, "mean_A": 2.33}}}, "work_of_separation_J_m2": 1.43, "work_of_parting_one_layer_within_the_wire_J_m2": 4.7, "found_by": "learned potentials' searches over translations and the number of the wire's atoms, with the lowest forms relaxed in r²SCAN. The orientation and termination were chosen, and the interface was kept sharp.", "works_between_the_materials": "They're of this form in a slab with the oxide's far face bare, since a second interface raises them."}, "in_the_perfect_crystal": [{"defect": "Sc on a site", "searched": {"PET-MAD": {"starts": 5, "forms": 1}, "r²SCAN": {"forms": 1}}, "forms": [{"form": "A", "Sc": {"neighbours_A": {"Rh": [2.71, 2.71, 2.71, 2.71, 2.71, 2.71, 2.71, 2.71, 2.71, 2.71, 2.71, 2.71]}, "next_atom_beyond_those_A": 3.78, "Voronoi_volume_A3": 14.1, "from_the_nearest_Rh_site_A": 0.0, "Bader_charge_e": 1.57}, "over_the_lowest_form_eV": {"r²SCAN": 0.0}}], "lowest_form_over_the_lowest_state_of_Sc_here_eV": {"r²SCAN": 0.0, "PBEsol": 0.0, "RPBE": 0.0}}, {"defect": "Sc in place of Rh, with one Rh vacancy", "searched": {"PET-MAD": {"starts": 20, "forms": 4, "paths": 8}, "r²SCAN": {"forms": 3, "paths": 2}}, "forms": [{"form": "A", "Sc": {"neighbours_A": {"Rh": [2.69, 2.69, 2.69, 2.69, 2.71, 2.71, 2.73, 2.73, 2.73, 2.73, 2.73, 2.78]}, "next_atom_beyond_those_A": 3.75, "Voronoi_volume_A3": 14.2, "from_the_nearest_Rh_site_A": 0.05, "Bader_charge_e": 1.58}, "emptiest_Rh_site_before_it_was_emptied": {"neighbours_A": {"Rh": [2.69, 2.69, 2.69, 2.69, 2.69, 2.69, 2.69, 2.69, 2.69, 2.69, 2.69, 2.69]}, "next_atom_beyond_those_A": 3.8, "Voronoi_volume_A3": 13.7}, "nearest_atom_to_that_site_now_A": 2.59, "Sc_to_that_A": 5.32, "over_the_lowest_form_eV": {"r²SCAN": 0.0}}, {"form": "B", "Sc": {"neighbours_A": {"Rh": [2.65, 2.65, 2.65, 2.65, 2.71, 2.71, 2.79, 2.79, 2.79, 2.79, 2.87]}, "next_atom_beyond_those_A": 3.61, "Voronoi_volume_A3": 15.7, "from_the_nearest_Rh_site_A": 0.19, "Bader_charge_e": 1.59}, "emptiest_Rh_site_before_it_was_emptied": {"neighbours_A": {"Rh": [2.69, 2.69, 2.69, 2.69, 2.69, 2.69, 2.69, 2.69, 2.69, 2.69, 2.69, 2.69]}, "next_atom_beyond_those_A": 3.8, "Voronoi_volume_A3": 13.7}, "nearest_atom_to_that_site_now_A": 2.5, "Sc_to_that_A": 2.5, "over_the_lowest_form_eV": {"r²SCAN": 0.03}}, {"form": "C", "Sc": {"neighbours_A": {"Rh": [2.7, 2.7, 2.71, 2.71, 2.71, 2.71, 2.72, 2.72, 2.72, 2.72, 2.73, 2.73]}, "next_atom_beyond_those_A": 3.78, "Voronoi_volume_A3": 14.1, "from_the_nearest_Rh_site_A": 0.01, "Bader_charge_e": 1.57}, "emptiest_Rh_site_before_it_was_emptied": {"neighbours_A": {"Rh": [2.69, 2.69, 2.69, 2.69, 2.69, 2.69, 2.69, 2.69, 2.69, 2.69, 2.69, 2.69]}, "next_atom_beyond_those_A": 3.8, "Voronoi_volume_A3": 13.7}, "nearest_atom_to_that_site_now_A": 2.63, "Sc_to_that_A": 4.65, "over_the_lowest_form_eV": {"r²SCAN": 0.16}}], "lowest_form_over_the_lowest_state_of_Sc_here_eV": {"r²SCAN": 1.68, "PBEsol": 1.92, "RPBE": 1.59}, "main_hops": [{"hop": 1, "between_forms": ["B", "B"], "atoms_that_move_A": [["Sc", 2.3]], "Sc_at_the_top": {"neighbours_A": {"Rh": [2.47, 2.47, 2.47, 2.47]}, "next_atom_beyond_those_A": 2.96, "Voronoi_volume_A3": 17.5, "Bader_charge_e": 1.59}, "top_over_its_two_ends_eV": {"r²SCAN": [0.71, 0.71]}, "top_over_the_lowest_form_eV": {"r²SCAN": 0.74}}, {"hop": 2, "between_forms": ["B", "C"], "atoms_that_move_A": [["Rh", 2.59]], "Rh_at_the_top": {"neighbours_A": {"Rh": [2.46, 2.46, 2.47, 2.48]}, "next_atom_beyond_those_A": 2.86, "Voronoi_volume_A3": 17.2, "Bader_charge_e": 0.03}, "top_over_its_two_ends_eV": {"r²SCAN": [1.8, 1.66]}, "top_over_the_lowest_form_eV": {"r²SCAN": 1.83}}], "lowest_route_in_any_direction": {"hops_in_a_repeat": 7, "repeat_A": 2.69, "highest_hop": 2, "migration_barrier_eV": {"r²SCAN": 1.83, "PBEsol": 1.93, "RPBE": 1.66}}}, {"defect": "Sc as an interstitial, or on a site beside an interstitial Rh atom", "not_calculated": "The learned potential put this defect's forms, and any routes that it found, over 1 eV above another's."}], "at_the_interface": [{"defect": "Sc on a site", "searched": {"PET-MAD": {"starts": 20, "forms": 5}, "r²SCAN": {"forms": 1}}, "forms": [{"form": "A", "Sc": {"height_A": -0.66, "neighbours_A": {"O": [2.04]}, "next_atom_beyond_those_A": 2.66, "Voronoi_volume_A3": 14.4, "from_the_nearest_Rh_site_A": 0.32, "moment_muB": -0.0}, "host_atoms_well_off_their_sites": 1, "over_the_lowest_form_eV": {"r²SCAN": 0.0}}]}, {"defect": "Sc in place of Rh, with one Rh vacancy", "searched": {"PET-MAD": {"starts": 82, "forms": 62, "paths": 107}, "r²SCAN": {"forms": 13, "paths": 11, "further_tops_looked_at": 4}}, "forms": [{"form": "A", "Sc": {"height_A": -0.38, "neighbours_A": {"O": [2.04, 2.23], "Rh": [2.48, 2.51]}, "next_atom_beyond_those_A": 2.89, "Voronoi_volume_A3": 16.0, "from_the_nearest_Rh_site_A": 1.19, "Bader_charge_e": 1.78, "moment_muB": -0.0}, "emptiest_Rh_site_before_it_was_emptied": {"height_A": -0.97, "neighbours_A": {"O": [2.33], "Al": [2.54], "Rh": [2.61, 2.61, 2.62, 2.62, 2.66, 2.67, 2.71, 2.84, 2.84]}, "next_atom_beyond_those_A": 3.47, "Voronoi_volume_A3": 13.5}, "nearest_atom_to_that_site_now_A": 1.69, "Sc_to_that_A": 1.69, "host_atoms_well_off_their_sites": 1, "over_the_lowest_form_eV": {"r²SCAN": 0.0}}, {"form": "B", "Sc": {"height_A": -0.69, "neighbours_A": {"O": [2.05]}, "next_atom_beyond_those_A": 2.65, "Voronoi_volume_A3": 14.5, "from_the_nearest_Rh_site_A": 0.29, "Bader_charge_e": 1.7, "moment_muB": 0.0}, "emptiest_Rh_site_before_it_was_emptied": {"height_A": -0.97, "neighbours_A": {"O": [2.33], "Al": [2.54], "Rh": [2.61, 2.61, 2.62, 2.62, 2.66, 2.67, 2.71, 2.84, 2.84]}, "next_atom_beyond_those_A": 3.47, "Voronoi_volume_A3": 13.5}, "nearest_atom_to_that_site_now_A": 2.32, "Sc_to_that_A": 5.25, "host_atoms_well_off_their_sites": 1, "over_the_lowest_form_eV": {"r²SCAN": 0.16}}, {"form": "C", "Sc": {"height_A": -0.67, "neighbours_A": {"O": [2.04]}, "next_atom_beyond_those_A": 2.67, "Voronoi_volume_A3": 14.4, "from_the_nearest_Rh_site_A": 0.32, "Bader_charge_e": 1.69, "moment_muB": -0.0}, "emptiest_Rh_site_before_it_was_emptied": {"height_A": -0.97, "neighbours_A": {"O": [2.33], "Al": [2.54], "Rh": [2.61, 2.61, 2.62, 2.62, 2.66, 2.67, 2.71, 2.84, 2.84]}, "next_atom_beyond_those_A": 3.47, "Voronoi_volume_A3": 13.5}, "nearest_atom_to_that_site_now_A": 2.32, "Sc_to_that_A": 4.59, "host_atoms_well_off_their_sites": 1, "over_the_lowest_form_eV": {"r²SCAN": 0.44}}, {"form": "D", "Sc": {"height_A": -0.66, "neighbours_A": {"O": [2.04]}, "next_atom_beyond_those_A": 2.64, "Voronoi_volume_A3": 14.3, "from_the_nearest_Rh_site_A": 0.32, "Bader_charge_e": 1.68, "moment_muB": -0.0}, "emptiest_Rh_site_before_it_was_emptied": {"height_A": -0.97, "neighbours_A": {"O": [2.33], "Al": [2.54], "Rh": [2.61, 2.61, 2.62, 2.62, 2.66, 2.67, 2.71, 2.84, 2.84]}, "next_atom_beyond_those_A": 3.47, "Voronoi_volume_A3": 13.5}, "nearest_atom_to_that_site_now_A": 2.31, "Sc_to_that_A": 4.59, "host_atoms_well_off_their_sites": 1, "over_the_lowest_form_eV": {"r²SCAN": 0.45}}], "main_hops": [{"hop": 1, "between_forms": ["C", "A"], "atoms_that_move_A": [["Rh", 2.46], ["Sc", 1.04]], "Sc_at_the_top": {"height_A": -0.6, "neighbours_A": {"O": [2.04]}, "next_atom_beyond_those_A": 2.55, "Voronoi_volume_A3": 15.2, "Bader_charge_e": 1.72, "moment_muB": -0.0}, "top_over_its_two_ends_eV": {"r²SCAN": [1.28, 1.72]}, "top_over_the_lowest_form_eV": {"r²SCAN": 1.72}}, {"hop": 2, "between_forms": ["one that isn't listed", "C"], "atoms_that_move_A": [["Rh", 2.62]], "Rh_at_the_top": {"height_A": -2.03, "neighbours_A": {"Rh": [2.5, 2.51, 2.51, 2.53, 2.76, 2.88, 2.9, 2.93], "Al": [2.78]}, "next_atom_beyond_those_A": 3.43, "Voronoi_volume_A3": 16.7, "Bader_charge_e": -0.11, "moment_muB": 0.02}, "top_over_the_lowest_form_eV": {"r²SCAN": 1.92}}, {"hop": 3, "between_forms": ["one that isn't listed", "one that isn't listed"], "atoms_that_move_A": [["Rh", 2.62]], "Rh_at_the_top": {"height_A": -2.03, "neighbours_A": {"Rh": [2.5, 2.51, 2.51, 2.54, 2.78, 2.88, 2.9, 2.9], "Al": [2.78]}, "next_atom_beyond_those_A": 3.44, "Voronoi_volume_A3": 16.7, "Bader_charge_e": -0.1, "moment_muB": 0.02}, "top_over_the_lowest_form_eV": {"r²SCAN": 1.95}}, {"hop": 4, "between_forms": ["one that isn't listed", "A"], "atoms_that_move_A": [["Rh", 2.67], ["Sc", 0.99]], "Sc_at_the_top": {"height_A": -0.66, "neighbours_A": {"O": [2.04], "Rh": [2.41, 2.65, 2.7, 2.72, 2.74]}, "next_atom_beyond_those_A": 2.91, "Voronoi_volume_A3": 14.5, "Bader_charge_e": 1.63, "moment_muB": -0.0}, "top_over_the_lowest_form_eV": {"r²SCAN": 1.98}}, {"hop": 5, "between_forms": ["B", "D"], "atoms_that_move_A": [["Rh", 2.51]], "Rh_at_the_top": {"height_A": -1.04, "neighbours_A": {"Rh": [2.42, 2.46, 2.47, 2.78, 2.88], "Al": [2.67], "O": [2.77, 2.82]}, "next_atom_beyond_those_A": 3.33, "Voronoi_volume_A3": 16.7, "Bader_charge_e": 0.01, "moment_muB": 0.39}, "top_over_its_two_ends_eV": {"r²SCAN": [1.83, 1.54]}, "top_over_the_lowest_form_eV": {"r²SCAN": 1.99}}], "lowest_route_along_[-101]": {"hops_in_a_repeat": 18, "repeat_A": {"[-101]": 4.03, "[1-21]": 2.33}, "highest_hop": 5, "migration_barrier_eV": {"r²SCAN": 1.99, "PBEsol": 2.04, "RPBE": 1.82}}, "lowest_route_along_[1-21]": {"hops_in_a_repeat": 18, "repeat_A": {"[-101]": 4.03, "[1-21]": 2.33}, "highest_hop": 5, "migration_barrier_eV": {"r²SCAN": 1.99, "PBEsol": 2.04, "RPBE": 1.82}}}, {"defect": "Sc as an interstitial, or on a site beside an interstitial Rh atom", "not_calculated": "The learned potential put this defect's forms, and any routes that it found, over 1 eV above another's."}], "no_result": "These searches give no activation energy along the interface, since its energies there include the clean cell's own gain.", "run_times": ["search for forms and paths on the learned potential PET-MAD, 15 runs (107 to 164 atoms): 2 to 2,622 s each on 8 vCPUs (AMD EPYC, Intel Xeon).", "search for forms and paths on the learned potential PET-MAD, 2 runs (163 to 165 atoms): 1,451 to 2,433 s each on 16 vCPUs (AMD EPYC).", "force constants on the learned potential PET-MAD, from which DFT's optimiser starts, 9 runs (163 to 164 atoms): 47 to 377 s each on 8 vCPUs (AMD EPYC, Intel Xeon).", "r²SCAN relaxations of forms, paths and saddles in the DFT code, 12 runs (163 to 164 atoms): 16 to 104 s each on one H100.", "r²SCAN single point, with a search for lower electronic states, in the DFT code, 16 runs (107 to 164 atoms): 39 to 143 s each on one H100.", "PBEsol stresses of the perfect crystal, for its lattice, in the DFT code (1 atoms): 6 s on 16 vCPUs (AMD EPYC).", "PBEsol single point, with a search for lower electronic states, in the DFT code, 9 runs (107 to 164 atoms): 22 to 36 s each on one H100.", "RPBE stresses of the perfect crystal, for its lattice, in the DFT code (1 atoms): 5 s on 16 vCPUs (AMD EPYC).", "RPBE single point, with a search for lower electronic states, in the DFT code, 9 runs (107 to 164 atoms): 24 to 38 s each on one H100.", "r²SCAN single point, with a search for lower electronic states, in the DFT code, 2 runs (108 to 164 atoms): 37 to 96 s each on one H200.", "PBEsol single point, with a search for lower electronic states, in the DFT code (164 atoms): 34 s on one H200.", "RPBE single point, with a search for lower electronic states, in the DFT code (164 atoms): 40 s on one H200.", "r²SCAN relaxations of forms, paths and saddles in the DFT code, 6 runs (107 to 108 atoms): 333 to 859 s each on 8 vCPUs (AMD EPYC 9755)."]}